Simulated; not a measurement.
{"formula": "Cs2ZrSb2", "space_group": "Ibam", "property": "band gap", "method": {"name": "HSE06, without phonons or spin–orbit coupling, but for the values that name the coupling", "program": "dft", "known_error": "In our tests on 27 semiconductors to which it gave under 1 eV, HSE06 missed the measured gap by 0.2 eV on average."}, "notes": ["HSE06's band edges were sought on its k-mesh, at points where the ground state's bands lie at or near their edges, and where its own levels pointed to a narrower gap. So a place that symmetry doesn't fix is usually taken from those bands, and is only rough.", "The change that spin–orbit coupling makes to the gap is from HSE06 made self-consistent with it.", "Coordinates of k are in the reciprocal axes of the conventional cell."], "values": {"band_gap_eV": 0.79, "gap_type": "indirect", "valence_top_at": "zone-boundary point k = (0, 1, 0)", "conduction_bottom_at": "near k = (0.55, 0, 0)", "least_direct_gap_eV": 0.86, "least_direct_gap_at": "zone-boundary point k = (0, 1, 0)", "band_gap_with_spin_orbit_eV": 0.78, "least_direct_gap_with_spin_orbit_eV": 0.84}, "structure": {"cell": {"a": 8.227, "b": 15.456, "c": 7.338}, "sites": [["Cs", "8j", 0.1497, 0.3485, 0], ["Zr", "4a", 0, 0, 0.25], ["Sb", "8j", 0.182, 0.0992, 0]], "relaxed_in": "r²SCAN+rVV10", "starting_structure": "a guess, made by putting other elements into another crystal's structure, and relaxing or resizing it with learned potentials"}, "ground_state": {"method": "r²SCAN+rVV10", "program": "dft", "energy_above_hull_meV_per_atom": 28, "band_gap_eV": 0.56, "band_gap_with_spin_orbit_eV": 0.55, "magnetic_order": "none"}, "run_times": {"this_property": ["HSE06 single point with band energies, 2 runs (10 atoms): 16 s (12 k-points, bands at 1 k-point) and 42 s (32 k-points, bands at 4 k-points) on 16 vCPUs (Intel Xeon).", "HSE06+SOC single point with band energies (10 atoms, 12 k-points, bands at 1 k-point): 92 s on 32 vCPUs (Intel Xeon).", "Together these used 65 vCPU-minutes."]}}